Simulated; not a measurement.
{"material": "F-43m ZnTe(111)B on R-3c Ga₂O₃(0001)", "family": "junctions of semiconductors and insulators", "design": {"substrate": "Ga2O3 R-3c", "film": "ZnTe", "fit": 1}, "method": "One abrupt interface between two stoichiometric slabs in vacuum, at 0 K, with the film strained to the substrate. Indices are on the axes of each space group's standard setting. Each crystal was relaxed beforehand in r²SCAN+rVV10 in VASP. The learned potential PET-MAD ranked its faces and endings, and with D3 chose the arrangement, and but for magnetic metals and some other magnets set the film's thinning and inner displacements and each slab's far face, which DFT holds as they are. r²SCAN+rVV10 in our DFT code (PAW, 480 eV, dipole correction) relaxed up to 6 Å on each side of the interface, and the same atoms of each slab alone, for up to three pairs of endings. The values are those of the pair with the highest work of separation less the cost of its two cuts, which is the potential's less what the bare slabs gain in DFT. Band edges are those of the unstrained bulk crystals in HSE06, plus any spin–orbit shift from r²SCAN in VASP, lined up by the atoms' potentials in each slab's middle, and followed to the interface along any field there.", "check_against_measurements": {"summary": "The valence offsets were compared with published measurements on 103 pairs, whatever face was measured, and the conduction offsets on 40, many of them derived from measured gaps. They were 0.91 and 0.93 eV off (root mean square). Half of the valence offsets were within 0.38 eV, but 19 missed by over 1 eV, and the worst by 3.9 eV. Sorted afterwards, those with a face that is said to be made neutral by a partly filled plane, or with a warning of a field, did no better than predicting no change, and those with a gap of over 6 eV were about 1.2 eV off. The work and the dipole are unchecked. About a fifth of the library was added after this comparison: most of its magnets, ordered alloys and semimetals, every crystal of over 24 atoms, and those with Pr, Nd or a noble gas.", "properties": {"valence offset": {"bar": "missed, with a mean error in a change of 0.92 eV, against a bar of 0.35 and 1.76 for predicting no change", "least_change_taken_as_resolved": "0.95 eV"}, "conduction offset": {"bar": "missed, with a mean error in a change of 0.70 eV, against a bar of 0.35 and 1.42 for predicting no change", "least_change_taken_as_resolved": "0.95 eV"}}}, "known_limit": "Our DFT code often warns that a k-mesh, which is shifted off Γ, lacks the crystal's symmetry. For 107 bulk crystals with that warning, the HSE06 gaps were within 0.1 eV of VASP's. Its effect on the slabs is untested.", "warnings": ["Nothing tests how far the two crystals would react in time, or whether this interface could be grown. Other faces, endings or oxygen contents can give very different values."], "caution": "Some of these results are doubtful; see the notes after them.", "substrate": {"formula": "Ga2O3", "space_group": "R-3c", "lattice_lengths_A": [4.985, 4.985, 13.421], "face": "(0001)", "cells_in_the_ending": 1, "outer_planes_before_relaxing": "Ga, O₃ at 0.8 Å, Ga at 1.6 Å, Ga at 2.2 Å", "on_the_relaxed_bare_face": "each element's outermost atom lies at a depth of 0.0 Å for Ga and 0.1 Å for O", "hse06_gap_eV": 4.63, "r2scan_rvv10_gap_without_spin_orbit_coupling_eV": 3.53, "spin_orbit_coupling_included": true, "bare_ionisation_energy_eV": 7.95, "bare_electron_affinity_eV": 3.31}, "film": {"formula": "ZnTe", "space_group": "F-43m", "lattice_lengths_A": [6.085, 6.085, 6.085], "face": "(111)B", "cells_in_the_ending": 4, "outer_planes_before_relaxing": "Zn, Te₄ at 2.6 Å", "on_the_relaxed_bare_face": "each element's outermost atom lies at a depth of 0.0 Å for Te and 0.7 Å for Zn", "note": "The lattice lengths are the unstrained crystal's, and the bare levels the strained film's.", "hse06_gap_eV": 2.03, "r2scan_rvv10_gap_without_spin_orbit_coupling_eV": 1.83, "spin_orbit_coupling_included": true, "bare_ionisation_energy_eV": 5.73, "bare_electron_affinity_eV": 3.7}, "fit": "4 cells of ZnTe(111)B on 3 of Ga₂O₃(0001), with [1-10] along [10-10], in 64.6 Å² and 176 atoms; the film is strained by +0.3% and +0.3% in the plane and −0.1% along its normal", "values": {"valence_offset_eV": 2.26, "conduction_offset_eV": -0.34, "work_of_separation_J_per_m2": 1.09, "shortest_distance_across_A": 1.98, "interface_dipole_eV": 0.04, "alignment": "straddling (type I), with the lower conduction edge in ZnTe and the higher valence edge in ZnTe"}, "standard_errors": {}, "definitions": {"valence_offset_eV": "The film's valence edge less the substrate's.", "conduction_offset_eV": "The film's conduction edge less the substrate's.", "work_of_separation_J_per_m2": "The energy to part the interface into two relaxed slabs, with the film still strained.", "shortest_distance_across_A": "The shortest distance between an atom of the substrate and one of the film.", "interface_dipole_eV": "How far joining raises the film's levels against the substrate's, from where a common vacuum level puts them."}, "search": ["the learned potential PET-MAD, with D3's dispersion, relaxed 32 placings of 2 pairs of endings, and has a work of separation of 1.09 J/m² for this one", "Ga₂O₃ ends, before relaxing and in one cell of its face, in Ga, O₃ at 0.8 Å, Ga at 1.6 Å, Ga at 2.2 Å", "ZnTe(111)B is made neutral by a partly filled outer plane, and ends, before relaxing and in 4 cells of its face, in Zn, Te₄ at 2.6 Å"], "other_endings": ["in the same DFT with ZnTe ending in Te₃, Zn₄ at 0.9 Å, which ranks 1.02 J/m² behind: valence offset +1.15 eV, conduction offset −1.46 eV, dipole −0.98 eV and work of separation 0.32 J/m², with a bare ionisation energy of 5.82 eV for ZnTe and Te–Ga nearest across (its joined cell's furthest atom, of Ga, moved 0.78 Å; less sure, for a field in a slab and states deep in a bare slab's gap)"], "bonding": "shortest distance across 1.98 Å (Zn–O, the film's atom first); contacts within 1.17 times their covalent radii and 0.7 Å of both atoms' shortest: Zn–O 4.6 per nm² at 1.98 Å, Te–Ga 4.6 per nm² at 2.80 Å", "structure": {"cell_A": [[0.0, 8.635, 0.0], [-7.478, -4.318, 0.0], [0.0, 0.0, 53.76]], "symbols": "Ga O O O Ga Ga O O O Ga Ga O O O Ga Ga O O O Ga Ga O O O Ga Ga O O O Ga Ga O O O Ga Ga O O O Ga Ga O O O Ga Ga O O O Ga Ga O O O Ga Ga O O O Ga Ga O O O Ga Ga O O O Ga Ga O O O Ga Ga O O O Ga Ga O O O Ga Ga O O O Ga Ga O O O Ga Ga O O O Ga Ga O O O Ga Ga O O O Ga Ga O O O Ga Ga O O O Ga Zn Zn Zn Te Te Te Te Zn Zn Zn Zn Te Te Te Te Zn Zn Zn Zn Te Te Te Te Zn Zn Zn Zn Te Te Te Te Zn Zn Zn Zn Te Te Te Te Zn Zn Zn Zn Te Te Te Te Zn Zn Zn Zn Te Te Te Te Zn", "substrate_atoms": 120, "positions_from_the_learned_potential_A": [[-4.99, 2.88, 6.79], [-3.22, 2.94, 6.92], [-5.92, 4.38, 6.92], [-0.83, 1.32, 6.92], [-2.49, 1.44, 7.81], [-2.49, 4.32, 8.16], [-1.73, 2.78, 9.16], [-4.03, 1.43, 9.16], [-1.72, 0.11, 9.16], [-4.99, 2.88, 10.02], [-2.49, 1.44, 10.58], [-5.74, 1.57, 11.41], [-3.47, 2.88, 11.41], [-5.74, 4.19, 11.41], [-2.49, 4.32, 12.24], [-4.99, 2.88, 12.82], [-4.23, 1.31, 13.65], [-4.01, 4.32, 13.65], [-1.74, 3.01, 13.65], [-2.49, 1.44, 14.47], [-2.49, 4.32, 15.06], [-3.25, 0.13, 15.88], [-0.98, 1.44, 15.88], [-3.25, 2.75, 15.88], [-4.99, 2.88, 16.71], [-2.49, 1.44, 17.3], [-4.23, 4.19, 18.13], [-6.5, 2.89, 18.13], [-4.23, 1.57, 18.11], [-2.49, 4.3, 18.93], [-5.0, 2.84, 19.53], [-3.27, 3.0, 20.35], [-5.94, 4.33, 20.38], [-0.74, 1.33, 20.35], [-2.49, 1.44, 21.32], [-2.54, 4.33, 21.72], [-1.82, 2.82, 22.53], [-4.02, 1.33, 22.53], [-1.63, 0.17, 22.53], [-5.02, 2.69, 23.11], [-0.0, 2.88, 6.79], [-5.71, -1.38, 6.92], [-0.94, 4.38, 6.92], [-3.32, 5.63, 6.92], [-4.99, 5.76, 7.81], [-4.99, 0.0, 8.16], [-4.22, -1.54, 9.16], [-6.53, -2.88, 9.16], [-4.21, 4.42, 9.16], [-0.0, 2.88, 10.02], [-4.99, -2.88, 10.58], [-0.76, 1.57, 11.41], [-5.97, -1.44, 11.41], [-0.76, 4.19, 11.41], [-4.99, -0.0, 12.24], [-0.0, 2.88, 12.82], [-6.72, -3.01, 13.65], [-6.5, -0.0, 13.65], [-4.23, -1.31, 13.65], [-4.99, 5.76, 14.47], [-4.99, -0.0, 15.06], [-5.74, 4.45, 15.88], [-3.47, 5.76, 15.88], [-5.74, -1.57, 15.88], [-0.0, 2.88, 16.71], [-4.99, 5.76, 17.3], [-6.71, -0.13, 18.13], [-1.51, 2.88, 18.12], [-6.72, -2.75, 18.13], [-4.97, 0.01, 18.93], [-0.02, 2.9, 19.53], [-5.74, -1.33, 20.38], [-0.97, 4.35, 20.36], [-3.27, 5.64, 20.38], [-4.98, -2.88, 21.12], [-4.97, -0.04, 21.72], [-4.14, -1.54, 22.69], [-6.57, -2.81, 22.69], [-4.25, 4.35, 22.7], [-0.14, 3.0, 23.1], [-2.49, 7.2, 6.79], [-0.73, 7.26, 6.92], [-3.43, 0.06, 6.92], [-5.82, 1.32, 6.92], [-0.0, 5.76, 7.81], [-0.0, 0.0, 8.16], [-6.71, 2.78, 9.16], [-1.54, 5.75, 9.16], [-6.7, 0.11, 9.16], [-2.49, -1.44, 10.02], [-0.0, 5.76, 10.58], [-3.25, 5.89, 11.41], [-0.98, 7.2, 11.41], [-3.25, -0.13, 11.41], [-0.0, 8.64, 12.24], [-2.49, 7.2, 12.82], [-1.74, 5.63, 13.65], [-1.51, -0.0, 13.65], [-6.72, 3.01, 13.65], [-0.0, 5.76, 14.47], [-0.0, 8.64, 15.06], [-0.76, 4.45, 15.88], [-5.97, 1.44, 15.88], [-0.76, 7.07, 15.88], [-2.49, 7.2, 16.71], [-0.0, 5.76, 17.3], [-1.73, -0.13, 18.11], [-4.0, -1.44, 18.13], [-1.74, 5.88, 18.13], [-0.01, 0.01, 18.93], [-2.46, 7.2, 19.53], [-0.74, 7.3, 20.36], [-3.46, -0.02, 20.35], [-5.77, 1.3, 20.36], [-7.48, 1.44, 21.38], [-7.45, -4.29, 21.72], [-6.76, 2.84, 22.63], [-1.57, 5.68, 22.63], [-6.62, 0.11, 22.63], [-2.32, 7.26, 23.1], [-3.67, -0.88, 46.97], [-3.67, 3.76, 46.97], [-0.2, 5.76, 46.97], [-1.15, 3.4, 46.95], [-1.15, -0.52, 46.94], [-5.24, -2.88, 46.94], [-5.0, 1.44, 46.89], [-1.25, -0.71, 44.29], [-1.25, 3.59, 44.3], [-4.99, 1.44, 44.21], [-5.0, -2.88, 44.3], [-6.24, -0.72, 43.37], [-6.24, 3.61, 43.37], [-2.5, 5.76, 43.4], [-2.49, 1.44, 43.37], [-6.24, 3.6, 40.75], [-6.24, -0.71, 40.75], [-2.5, 1.44, 40.75], [-2.5, 5.76, 40.75], [-3.74, -0.71, 39.88], [-3.74, 3.6, 39.88], [-0.0, 5.76, 39.88], [-0.0, 1.45, 39.88], [-3.74, 3.6, 37.24], [-3.74, -0.71, 37.24], [-0.0, 1.44, 37.24], [-0.0, 5.76, 37.24], [-1.25, -0.71, 36.37], [-1.25, 3.6, 36.37], [-4.99, 1.45, 36.37], [-4.99, -2.87, 36.37], [-1.25, 3.6, 33.73], [-1.25, -0.71, 33.73], [-4.99, -2.87, 33.73], [-4.99, 1.44, 33.73], [-6.24, 3.6, 32.86], [-6.24, -0.71, 32.86], [-2.5, 1.45, 32.86], [-2.5, 5.76, 32.86], [-6.24, -0.71, 30.22], [-6.24, 3.6, 30.22], [-2.5, 5.76, 30.22], [-2.5, 1.44, 30.22], [-3.71, 3.6, 29.37], [-3.75, -0.68, 29.37], [-0.03, 1.42, 29.37], [-0.0, 5.76, 29.34], [-3.8, -0.52, 26.72], [-3.55, 3.57, 26.73], [-0.0, 5.77, 26.69], [-0.14, 1.3, 26.73], [-1.04, 3.53, 25.73], [-1.42, 7.79, 25.73], [-4.99, -2.86, 26.31], [-5.02, 1.67, 25.74], [-4.99, 5.76, 23.87]], "relaxed_positions_A": [[-4.99, 2.88, 6.79], [-3.22, 2.94, 6.92], [-5.92, 4.38, 6.92], [-0.83, 1.32, 6.92], [-2.49, 1.44, 7.81], [-2.49, 4.32, 8.16], [-1.73, 2.78, 9.16], [-4.03, 1.43, 9.16], [-1.72, 0.11, 9.16], [-4.99, 2.88, 10.02], [-2.49, 1.44, 10.58], [-5.74, 1.57, 11.41], [-3.47, 2.88, 11.41], [-5.74, 4.19, 11.41], [-2.49, 4.32, 12.24], [-4.99, 2.88, 12.82], [-4.23, 1.31, 13.65], [-4.01, 4.32, 13.65], [-1.74, 3.01, 13.65], [-2.49, 1.44, 14.47], [-2.49, 4.32, 15.06], [-3.25, 0.13, 15.88], [-0.98, 1.44, 15.88], [-3.25, 2.75, 15.88], [-4.99, 2.88, 16.71], [-2.49, 1.44, 17.3], [-4.23, 4.19, 18.12], [-6.5, 2.89, 18.12], [-4.23, 1.57, 18.11], [-2.49, 4.3, 18.93], [-5.0, 2.85, 19.53], [-3.27, 3.0, 20.34], [-5.94, 4.33, 20.36], [-0.75, 1.33, 20.34], [-2.49, 1.44, 21.31], [-2.53, 4.33, 21.71], [-1.82, 2.82, 22.52], [-4.03, 1.33, 22.52], [-1.63, 0.16, 22.52], [-5.02, 2.7, 23.11], [-0.0, 2.88, 6.79], [-5.71, -1.38, 6.92], [-0.94, 4.38, 6.92], [-3.32, 5.63, 6.92], [-4.99, 5.76, 7.81], [-4.99, 0.0, 8.16], [-4.22, -1.54, 9.16], [-6.53, -2.88, 9.16], [-4.21, 4.42, 9.16], [-0.0, 2.88, 10.02], [-4.99, -2.88, 10.58], [-0.76, 1.57, 11.41], [-5.97, -1.44, 11.41], [-0.76, 4.19, 11.41], [-4.99, 0.0, 12.24], [0.0, 2.88, 12.82], [-6.72, -3.01, 13.65], [-6.5, 0.0, 13.65], [-4.23, -1.31, 13.65], [-4.99, 5.76, 14.47], [-4.99, 0.0, 15.06], [-5.74, 4.45, 15.88], [-3.47, 5.76, 15.88], [-5.74, -1.57, 15.88], [0.0, 2.88, 16.71], [-4.99, 5.76, 17.3], [-6.72, -0.13, 18.12], [-1.51, 2.88, 18.11], [-6.72, -2.75, 18.12], [-4.97, 0.01, 18.93], [-0.02, 2.9, 19.53], [-5.74, -1.33, 20.36], [-0.97, 4.35, 20.35], [-3.27, 5.64, 20.36], [-4.99, -2.88, 21.11], [-4.98, -0.04, 21.71], [-4.14, -1.54, 22.67], [-6.57, -2.81, 22.67], [-4.25, 4.35, 22.67], [-0.14, 2.99, 23.11], [-2.49, 7.2, 6.79], [-0.73, 7.26, 6.92], [-3.43, 0.06, 6.92], [-5.82, 1.32, 6.92], [-0.0, 5.76, 7.81], [-0.0, 0.0, 8.16], [-6.71, 2.78, 9.16], [-1.54, 5.75, 9.16], [-6.7, 0.11, 9.16], [-2.49, -1.44, 10.02], [-0.0, 5.76, 10.58], [-3.25, 5.89, 11.41], [-0.98, 7.2, 11.41], [-3.25, -0.13, 11.41], [0.0, 8.64, 12.24], [-2.49, 7.2, 12.82], [-1.74, 5.63, 13.65], [-1.51, 0.0, 13.65], [-6.72, 3.01, 13.65], [0.0, 5.76, 14.47], [0.0, 8.64, 15.06], [-0.76, 4.45, 15.88], [-5.97, 1.44, 15.88], [-0.76, 7.07, 15.88], [-2.49, 7.2, 16.71], [0.0, 5.76, 17.3], [-1.73, -0.13, 18.11], [-4.01, -1.44, 18.12], [-1.74, 5.88, 18.12], [-0.01, 0.01, 18.93], [-2.46, 7.2, 19.53], [-0.73, 7.3, 20.35], [-3.46, -0.02, 20.34], [-5.78, 1.3, 20.35], [-7.48, 1.44, 21.37], [-7.45, -4.29, 21.71], [-6.75, 2.84, 22.6], [-1.58, 5.69, 22.6], [-6.63, 0.1, 22.6], [-2.32, 7.26, 23.11], [-3.66, -0.87, 46.98], [-3.66, 3.76, 46.98], [-0.2, 5.76, 46.98], [-1.14, 3.4, 46.95], [-1.14, -0.51, 46.95], [-5.23, -2.87, 46.95], [-5.0, 1.44, 46.9], [-1.25, -0.7, 44.3], [-1.25, 3.6, 44.3], [-4.99, 1.45, 44.22], [-5.0, -2.87, 44.3], [-6.24, -0.72, 43.38], [-6.24, 3.61, 43.38], [-2.5, 5.76, 43.41], [-2.49, 1.45, 43.38], [-6.23, 3.61, 40.76], [-6.23, -0.71, 40.76], [-2.49, 1.45, 40.76], [-2.49, 5.77, 40.76], [-3.74, -0.71, 39.89], [-3.74, 3.61, 39.89], [-0.0, 5.77, 39.89], [-0.0, 1.45, 39.89], [-3.74, 3.61, 37.25], [-3.74, -0.71, 37.25], [-0.0, 1.45, 37.25], [-0.0, 5.77, 37.25], [-1.25, -0.71, 36.38], [-1.25, 3.61, 36.38], [-4.99, 1.45, 36.38], [-4.99, -2.87, 36.38], [-1.25, 3.61, 33.74], [-1.25, -0.71, 33.74], [-4.99, -2.87, 33.74], [-4.99, 1.45, 33.74], [-6.23, 3.61, 32.87], [-6.23, -0.71, 32.87], [-2.49, 1.45, 32.87], [-2.49, 5.77, 32.87], [-6.23, -0.71, 30.23], [-6.23, 3.61, 30.23], [-2.49, 5.77, 30.23], [-2.49, 1.45, 30.23], [-3.7, 3.6, 29.37], [-3.75, -0.67, 29.37], [-0.03, 1.42, 29.37], [0.0, 5.77, 29.33], [-3.8, -0.52, 26.73], [-3.54, 3.55, 26.74], [-0.01, 5.76, 26.68], [-0.14, 1.3, 26.73], [-1.04, 3.52, 25.71], [-1.43, 7.78, 25.72], [-4.98, -2.88, 26.3], [-5.02, 1.67, 25.72], [-4.99, 5.76, 23.85]], "largest_force_eV_per_A": 0.021}, "notes_on_the_results": {"warnings": ["ZnTe's bare levels, and so the dipole, are those of its partly filled plane, and may be far from a real surface's. So may the line-up, where the crystals hardly bond.", "Alone, the slab of ZnTe has rearranged, moving an atom of Zn by 3.9 Å. Its bare levels are that slab's, and the work is measured against it."]}, "run_times": ["structure search with the learned potential PET-MAD and D3 (176 atoms): 807 s on 16 vCPUs (AMD EPYC).", "r²SCAN+rVV10 potentials and edges of a bulk crystal in our DFT code, 2 runs (2 to 10 atoms): 4 to 5 s each on 16 vCPUs (AMD EPYC).", "HSE06 band edges of a bulk crystal in our DFT code, 2 runs (2 to 10 atoms): 7 to 26 s each on 16 vCPUs (AMD EPYC, Intel Xeon).", "r²SCAN+rVV10 relaxation of a slab in our DFT code, 5 runs (56 to 176 atoms): 43 to 604 s each on 16 vCPUs (AMD EPYC).", "r²SCAN+rVV10 single point of a slab in our DFT code, 4 runs (56 to 176 atoms): 84 to 557 s each on 16 vCPUs (AMD EPYC).", "r²SCAN+rVV10 single point of a slab in our DFT code (176 atoms): 683 s on 60 vCPUs (Intel Xeon)."]}